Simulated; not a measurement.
{"formula": "K4BeO3", "space_group": "P-1", "property": "effective masses", "method": {"name": "r²SCAN without spin–orbit coupling or phonons, as the bare bands' conductivity masses, averaged over each edge's carriers at 300 K", "program": "The DFT code and BoltzTraP2 26.3.1", "known_error": "We have no test on bands as narrow as its holes', whose masses depend strongly on the functional, and whose real carriers often hop as small polarons, while in our tests the electrons' masses of 12 semiconductors were 8% off HSE06's."}, "notes": ["A carrier's mass is the harmonic mean over directions.", "The distance to the next band is the least at one k-point, among the states within 0.1 eV of the edge.", "A density-of-states mass gives the effective density of states at 300 K, and can lie under the conductivity mass where a band isn't parabolic.", "Values are capped at 50 mₑ. A heavier mass is only rough, and the interpolation's noise can make it far too light.", "Coordinates of k are in the reciprocal axes of the conventional cell.", "The remaining notes are on the crystal's structure and ground state.", "The gap in r²SCAN is typically 20 to 30% too narrow, by our tests."], "structure": {"cell": {"a": 6.316, "b": 6.348, "c": 8.274, "alpha": 70.65, "beta": 78.26, "gamma": 64.83}, "sites": [["K", "2i", 0.1394, 0.2957, 0.1364], ["K", "2i", 0.2614, 0.9664, 0.6071], ["K", "2i", 0.2808, 0.5565, 0.4011], ["K", "2i", 0.2996, 0.8015, 0.0033], ["Be", "2i", 0.3113, 0.3034, 0.7663], ["O", "2i", 0.0699, 0.2751, 0.7963], ["O", "2i", 0.3266, 0.5256, 0.8009], ["O", "2i", 0.4617, 0.8868, 0.303]], "relaxed_in": "r²SCAN", "starting_structure": "a guess, made by putting other elements into another crystal's structure, and relaxing or resizing it with learned potentials"}, "values": {"electron_mass_mₑ": 0.54, "electron_masses_by_direction_mₑ": {"at 11° from [110]": 0.51, "at 7° from [1−10]": 0.55, "at 8° from the normal to the ab plane": 0.56}, "electron_density_of_states_mass_mₑ": 0.53, "effective_density_of_conduction_states_at_300_K_per_cm3": 9.6e+18, "conduction_bottom_at": "Γ", "distance_to_the_next_conduction_band_eV": 2.11, "hole_mass_mₑ": 17, "hole_masses_by_direction_mₑ": {"at 7° from [1−10]": 7.8, "at 11° from [01−1]": 34, "at 6° from [111]": "over 50"}, "hole_density_of_states_mass_mₑ": 15, "effective_density_of_valence_states_at_300_K_per_cm3": 1.4e+21, "valence_top_at": "near k = (0.39, 0.37, 0.33)", "distance_to_the_next_valence_band_eV": 0.01}, "ground_state": {"method": "r²SCAN", "program": "dft", "energy_above_hull_meV_per_atom": 0, "magnetic_order": "none"}, "notes_on_the_results": {"notes": ["Holes, whose edge lies at a point near k = (0.39, 0.37, 0.33): 7.83 mₑ at 7° from [1−10], 33.6 at 11° from [01−1] and 63 at 6° from [111], with a harmonic mean of 17.3. Their density-of-states mass, with all bands and valleys, is 14.5 mₑ. At the edge's own wavevector, the next band lies 0.11 eV lower. Among the states within 0.1 eV of the edge, that vertical distance falls to about 0.01 eV."]}, "run_times": {"this_property": ["r²SCAN single point with band energies, 5 runs (16 atoms, 32 k-points): from 10 s (bands at 106 k-points) to 63 s (bands at 320 k-points) on 16 vCPUs (Intel Xeon), summing to 2.1 min.", "r²SCAN single point with band energies (16 atoms, 32 k-points, bands at 1 k-point): 7 s on 4 vCPUs (AMD EPYC).", "BoltzTraP2, band interpolation and Boltzmann transport (16 atoms, 8 bands, 532 irreducible k-points): 11 s on 4 vCPUs (AMD EPYC).", "Together these used 34 vCPU-minutes."]}}